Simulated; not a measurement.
{"material": "Cu2HfIn", "structure_type": "space group Fm-3m", "space_group": "Fm-3m (225)", "method": "Plane-wave PAW DFT, on a perfect, fully ordered crystal. r²SCAN, PBEsol and RPBE each relaxed it at 0 K within its space group, and searched its primitive cell for a lower electronic or magnetic state. Each keeps its own lattice. The main method is r²SCAN, whose lattice and moments any further method takes, with no such search. Spin–orbit coupling is left out unless it's named. The values are thermal means at 295 K over the interpolated bands' Fermi surface, of both spins. ρλ is the resistivity times the mean free path if every state has the same path, and at equal specularity and reflection a lower one usually means that walls and grain boundaries cost less. Its mean is that of the mean conductivity. The ballistic conductance is per area of the named plane. Sheets are counted in the double-zone scheme where the space group sticks bands together. These values have no lab check of their own.", "conventional_cell_by_method": {"r²SCAN": {"a_A": 6.3496}, "PBEsol": {"a_A": 6.3146}, "RPBE": {"a_A": 6.4775}}, "primitive_cell_in_r²SCAN": {"vectors_A": [[0.0, 3.1748, 3.1748], [3.1748, 0.0, 3.1748], [3.1748, 3.1748, 0.0]], "fractional_sites": [["Cu", 0.25, 0.25, 0.25], ["Cu", 0.75, 0.75, 0.75], ["Hf", 0.0, 0.0, 0.0], ["In", 0.5, 0.5, 0.5]]}, "by_method": {"r²SCAN": {"rho_lambda_1e-16_ohm_m2": 12.6, "ballistic_conductance_1e15_S_m2": {"(001)": 0.558, "(110)": 0.591, "(111)": 0.631, "mean over all planes": 0.597}, "area_of_both_spins_per_A2": 24.3, "mean_speed_1e5_m_s": 8.0, "states_per_eV_and_atom": 0.302}, "PBEsol": {"rho_lambda_1e-16_ohm_m2": 12.3, "ballistic_conductance_1e15_S_m2": {"(001)": 0.572, "(110)": 0.605, "(111)": 0.641, "mean over all planes": 0.609}, "area_of_both_spins_per_A2": 24.8, "mean_speed_1e5_m_s": 7.56, "states_per_eV_and_atom": 0.32}, "RPBE": {"rho_lambda_1e-16_ohm_m2": 12.8, "ballistic_conductance_1e15_S_m2": {"(001)": 0.55, "(110)": 0.581, "(111)": 0.615, "mean over all planes": 0.584}, "area_of_both_spins_per_A2": 23.8, "mean_speed_1e5_m_s": 7.32, "states_per_eV_and_atom": 0.343}, "r²SCAN with spin–orbit coupling": {"rho_lambda_1e-16_ohm_m2": 12.6, "ballistic_conductance_1e15_S_m2": {"(001)": 0.557, "(110)": 0.59, "(111)": 0.63, "mean over all planes": 0.596}, "area_of_both_spins_per_A2": 24.3, "mean_speed_1e5_m_s": 7.94, "states_per_eV_and_atom": 0.303}, "LAK": {"rho_lambda_1e-16_ohm_m2": 12.6, "ballistic_conductance_1e15_S_m2": {"(001)": 0.552, "(110)": 0.588, "(111)": 0.629, "mean over all planes": 0.593}, "area_of_both_spins_per_A2": 24.2, "mean_speed_1e5_m_s": 8.18, "states_per_eV_and_atom": 0.293}, "TASK": {"rho_lambda_1e-16_ohm_m2": 12.6, "ballistic_conductance_1e15_S_m2": {"(001)": 0.554, "(110)": 0.587, "(111)": 0.629, "mean over all planes": 0.594}, "area_of_both_spins_per_A2": 24.2, "mean_speed_1e5_m_s": 8.62, "states_per_eV_and_atom": 0.279}, "HSE06": {"rho_lambda_1e-16_ohm_m2": 12.7, "ballistic_conductance_1e15_S_m2": {"(001)": 0.552, "(110)": 0.587, "(111)": 0.626, "mean over all planes": 0.592}, "area_of_both_spins_per_A2": 24.1, "mean_speed_1e5_m_s": 9.12, "states_per_eV_and_atom": 0.262}}, "mean_rho_lambda": {"range_across_methods_as_percent_of_their_mean": 4.1, "over_copper's_in_the_same_functional": {"r²SCAN": 1.91, "PBEsol": 1.89, "RPBE": 1.85, "r²SCAN with spin–orbit coupling": 1.91, "LAK": 1.92, "TASK": 1.92, "HSE06": 1.92}}, "sheets_in_r²SCAN_at_0_K_with_at_least_1_percent_of_the_area": [{"copies": 1, "form": "open", "percent_of_the_area": 100.0, "mean_speed_1e5_m_s": 7.98}], "percent_of_the_projected_states_within_0.1_eV_of_the_Fermi_level_in_r²SCAN": {"Cu s": 5, "Cu p": 5, "Cu d": 14, "Hf s": 6, "Hf p": 1, "Hf d": 55, "In s": 1, "In p": 14, "In d": 1}, "run_times": ["r²SCAN relaxation of the crystal, with a search for lower electronic states, in the DFT code (4 atoms): 39 s on 32 vCPUs (AMD EPYC 9755).", "PBEsol relaxation of the crystal, with a search for lower electronic states, in the DFT code (4 atoms): 20 s on 32 vCPUs (AMD EPYC).", "RPBE relaxation of the crystal, with a search for lower electronic states, in the DFT code (4 atoms): 35 s on 32 vCPUs (AMD EPYC 9755).", "r²SCAN Fermi surface, in the DFT code (4 atoms): 11 s on 16 vCPUs (Intel Xeon 6975P-C).", "PBEsol Fermi surface, in the DFT code (4 atoms): 7 s on 16 vCPUs (Intel Xeon 6975P-C).", "RPBE Fermi surface, in the DFT code (4 atoms): 7 s on 16 vCPUs (AMD EPYC).", "r²SCAN with spin–orbit coupling Fermi surface, in the DFT code (4 atoms): 38 s on 16 vCPUs (AMD EPYC 9755).", "LAK Fermi surface, in the DFT code (4 atoms): 10 s on 16 vCPUs (AMD EPYC).", "TASK Fermi surface, in the DFT code (4 atoms): 22 s on 16 vCPUs (Intel Xeon).", "HSE06 Fermi surface, in the DFT code (4 atoms): 13 s on 16 vCPUs (AMD EPYC)."]}